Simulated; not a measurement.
{"formula": "BaGdO3", "space_group": "Imma", "property": "Bader charges", "method": {"name": "r²SCAN, with Bader's analysis of the density", "program": "our DFT code", "known_error": "In our tests on over 100 crystals, our DFT code's and VASP's mean charges of an element differed by 0.01 e in the median, and by about 0.3 e at most, in perchlorates, where our DFT code's match a calculation with all the electrons."}, "notes": ["A Bader charge is not an oxidation state: in a salt it's usually smaller, and in an alloy it also counts how the atoms share the space.", "Our own script averages the atoms' charges, and gives any maximum of the density on a bond between two like atoms of a non-metal or metalloid to those atoms.", "Electrons between the atoms, as in an electride, count as an atom's unless the density has a maximum there.", "The remaining notes are on the crystal's structure and ground state.", "Without a U, r²SCAN can turn an insulating oxide or halide with moments into a metal.", "r²SCAN can choose the wrong magnetic order in a metal."], "structure": {"cell": {"a": 6.159, "b": 8.713, "c": 6.236}, "sites": [["Ba", "4e", 0, 0.25, 0.4918], ["Gd", "4a", 0, 0, 0], ["O", "4e", 0, 0.25, 0.9237], ["O", "8g", 0.25, 0.0431, 0.25]], "relaxed_in": "r²SCAN", "starting_structure": "a guess, made by putting other elements into another crystal's structure, and relaxing or resizing it with learned potentials"}, "values": {"mean_charges_e": {"Ba": 1.58, "Gd": 2.14, "O": -1.24}, "mean_basin_volumes_Å3": {"Ba": 24.2, "Gd": 13.6, "O": 15.3}}, "ground_state": {"method": "r²SCAN", "program": "our DFT code", "energy_above_hull_meV_per_atom": 121, "magnetic_order": "ferromagnetic"}, "run_times": {"this_property": ["Our DFT code, r²SCAN single point with Bader charges (10 atoms, 8×8×8 k-mesh, spin-polarised): 32 s on 16 vCPUs (AMD EPYC)."]}}